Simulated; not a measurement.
{"formula": "Y2Ru3PtSi4", "space_group": "P-4m2", "property": "Bader charges", "method": {"name": "r²SCAN, with Bader's analysis of the density", "program": "our DFT code", "known_error": "In our tests on over 100 crystals, our DFT code's and VASP's mean charges of an element differed by 0.01 e in the median, and by about 0.3 e at most, in perchlorates, where our DFT code's match a calculation with all the electrons."}, "notes": ["Sites are numbered by element in the order of the structure's list, and are given only where an element's atoms differ by 0.05 e or more.", "A Bader charge is not an oxidation state: in a salt it's usually smaller, and in an alloy it also counts how the atoms share the space.", "Our own script averages the atoms' charges, and gives any maximum of the density on a bond between two like atoms of a non-metal or metalloid to those atoms.", "Electrons between the atoms, as in an electride, count as an atom's unless the density has a maximum there.", "The values leave out spin–orbit coupling."], "structure": {"cell": {"a": 4.114, "c": 9.775}, "sites": [["Y", "2g", 0, 0.5, 0.2427], ["Ru", "1a", 0, 0, 0], ["Ru", "1b", 0.5, 0.5, 0], ["Ru", "1c", 0.5, 0.5, 0.5], ["Pt", "1d", 0, 0, 0.5], ["Si", "2g", 0, 0.5, 0.6294], ["Si", "2g", 0, 0.5, 0.8827]], "relaxed_in": "r²SCAN", "starting_structure": "a guess, made by putting other elements into another crystal's structure, and relaxing or resizing it with learned potentials"}, "values": {"mean_charges_e": {"Y": 1.79, "Ru": -1.07, "Pt": -1.65, "Si": 0.32}, "charges_of_unlike_sites_e": {"Ru1": -1.18, "Ru2": -1.18, "Ru3": -0.86}, "mean_basin_volumes_Å3": {"Y": 14.7, "Ru": 19.3, "Pt": 22.6, "Si": 13.9}}, "ground_state": {"method": "r²SCAN", "program": "our DFT code", "energy_above_hull_meV_per_atom": 0, "magnetic_order": "none"}, "run_times": {"this_property": ["Our DFT code, r²SCAN single point with Bader charges (10 atoms, 576 k-points): 52 s on 4 vCPUs (AMD EPYC)."]}}